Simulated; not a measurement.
{"material": "P4₂/mnm IrO₂(101) on P6₃mc BeO(10-10)", "family": "metals on semiconductors and insulators", "design": {"substrate": "BeO", "film": "IrO2", "fit": 1}, "method": "One abrupt interface between two stoichiometric slabs in vacuum, at 0 K, with the film strained to the substrate. Indices are on the axes of each space group's standard setting. Each crystal was relaxed beforehand in r²SCAN+rVV10 in VASP. The learned potential PET-MAD ranked its faces and endings, and with D3 chose the arrangement, and but for magnetic metals and some other magnets set the film's thinning and inner displacements and each slab's far face, which DFT holds as they are. r²SCAN+rVV10 in our DFT code (PAW, 480 eV, dipole correction) relaxed up to 6 Å on each side of the interface, and the same atoms of each slab alone, for up to three pairs of endings. The values are those of the pair with the highest work of separation less the cost of its two cuts, which is the potential's less what the bare slabs gain in DFT. Band edges are those of the unstrained bulk crystals in HSE06, plus any spin–orbit shift from r²SCAN in VASP, lined up by the atoms' potentials in each slab's middle, and followed to the interface along any field there.", "check_against_measurements": {"summary": "The barriers were compared with published measurements on 249 pairs, whatever face was measured and with a pair's two barriers related by its measured gap, and were 0.45 eV off for electrons and 0.53 for holes (root mean square), with the largest misses on wide gaps. Their differences between two substrates under one metal beat predicting none, though for electrons only narrowly without the gaps of over 5 eV, but those between two metals on one substrate didn't: they were 0.44 eV off against 0.38, though 70% of those measured at 0.2 eV or more had the right sign. The works were compared with those of 62 pairs, mostly from liquid drops on ceramics or glass and then raised by 28% (the median by which the solid metals' calculated surface energies exceed their liquids' measured surface tensions), and were 0.76 J/m² too high on average, most of all on nitrides, SiC and diamond, and their differences were worse than predicting none (1.04 against 0.54 J/m²). The dipole is unchecked. Where two metals' barriers were calculated to differ by 0.65 eV or more, the measured difference was typically a third of that, so a ranking of metals is the calculation's, and may not hold in real contacts. The 25 electron barriers that were calculated at 0.6 eV or less, with 1.5 eV or more for holes, were 0.5 eV too low on average. About a fifth of the library was added after this comparison: most of its magnets, ordered alloys and semimetals, every crystal of over 24 atoms, and those with Pr, Nd or a noble gas. Eleven electron barriers with those metals, seven of them Cr's, were then 0.77 eV off, or 0.43 without Cr on BN, which was 2.2 eV too low. Three more were stopped unfinished.", "properties": {"electron barrier": {"bar": "missed, with an error in a change of substrate of 0.63 eV, against a bar of 0.40 and 1.31 for predicting no change", "least_change_taken_as_resolved": "0.65 eV"}, "hole barrier": {"bar": "missed, with an error in a change of substrate of 0.80 eV, against a bar of 0.40 and 1.71 for predicting no change", "least_change_taken_as_resolved": "0.8 eV"}}, "failed": {"a barrier's change between two metals on one substrate": "an error of 0.44 eV, against a bar of 0.40 and 0.38 for predicting no change", "work of separation": "an error in a change of 1.04 J/m², against a bar of 0.45 and 0.54 for predicting no change"}}, "known_limit": "Against measurements of liquid metals on crystals with a gap, this method's works of separation did worse than predicting no change. They are those of ideal, clean faces, and can be many times the measured ones, above all on diamond, SiC and nitrides.", "warnings": ["Nothing tests how far the two crystals would react in time, or whether this interface could be grown. Other faces, endings or oxygen contents can give very different values."], "substrate": {"formula": "BeO", "space_group": "P6_3mc", "lattice_lengths_A": [2.689, 2.689, 4.366], "face": "(10-10)", "cells_in_the_ending": 1, "outer_planes_before_relaxing": "BeO, BeO at 0.8 Å, BeO at 2.3 Å", "on_the_relaxed_bare_face": "each element's outermost atom lies at a depth of 0.0 Å for O and 0.2 Å for Be", "hse06_gap_eV": 9.59, "r2scan_rvv10_gap_without_spin_orbit_coupling_eV": 8.51, "spin_orbit_coupling_included": false, "bare_ionisation_energy_eV": 8.48, "bare_electron_affinity_eV": -1.12}, "film": {"formula": "IrO2", "space_group": "P4_2/mnm", "lattice_lengths_A": [4.47, 4.47, 3.159], "face": "(101)", "cells_in_the_ending": 1, "outer_planes_before_relaxing": "O₂, Ir₂ at 0.8 Å, O₂ at 1.6 Å, O₂ at 2.6 Å", "on_the_relaxed_bare_face": "each element's outermost atom lies at a depth of 0.0 Å for O and 0.8 Å for Ir", "note": "The lattice lengths are the unstrained crystal's, and the bare levels the strained film's.", "bare_work_function_eV": 5.42}, "fit": "1 cell of IrO₂(101) on 2 of BeO(10-10), with [010] along [0001], in 23.5 Å² and 86 atoms; the film is strained by −1.8% and −2.3% in the plane and +1.7% along its normal", "values": {"electron_barrier_eV": 6.57, "hole_barrier_eV": 3.02, "work_of_separation_J_per_m2": 2.09, "shortest_distance_across_A": 1.59, "interface_dipole_eV": -0.03}, "standard_errors": {}, "definitions": {"electron_barrier_eV": "The substrate's conduction edge less the Fermi level.", "hole_barrier_eV": "The Fermi level less the substrate's valence edge.", "work_of_separation_J_per_m2": "The energy to part the interface into two relaxed slabs, with the film still strained.", "shortest_distance_across_A": "The shortest distance between an atom of the substrate and one of the film.", "interface_dipole_eV": "How far joining raises the film's levels against the substrate's, from where a common vacuum level puts them."}, "search": ["the learned potential PET-MAD, with D3's dispersion, relaxed 32 placings, and has a work of separation of 2.18 J/m² for this one", "BeO ends, before relaxing and in one cell of its face, in BeO, BeO at 0.8 Å, BeO at 2.3 Å", "IrO₂ ends, before relaxing and in one cell of its face, in O₂, Ir₂ at 0.8 Å, O₂ at 1.6 Å, O₂ at 2.6 Å"], "other_endings": [], "bonding": "shortest distance across 1.59 Å (O–Be, the film's atom first); contacts within 1.17 times their covalent radii and 0.7 Å of both atoms' shortest: O–Be 8.5 per nm² at 1.59–1.68 Å, Ir–O 8.5 per nm² at 2.29–2.35 Å", "structure": {"cell_A": [[0.0, 4.366, 0.0], [-5.377, 0.0, 0.0], [0.0, 0.0, 43.2]], "symbols": "Be O Be O Be O Be O Be O Be O Be O Be O Be O Be O Be O Be O Be O Be O Be O Be O Be O Be O Be O Be O Be O Be O Be O Be O Be O Be O Be O Be O O O Ir Ir O O O O Ir Ir O O O O Ir Ir O O O O Ir Ir O O O O Ir Ir O O", "substrate_atoms": 56, "positions_from_the_learned_potential_A": [[-0.0, 4.23, 7.73], [-0.0, 2.74, 7.51], [-1.35, 2.2, 8.14], [-1.35, 0.54, 8.21], [-1.34, 4.35, 9.83], [-1.35, 2.72, 9.8], [-0.0, 2.19, 10.55], [-0.0, 0.54, 10.56], [-0.0, 4.37, 12.11], [-0.0, 2.72, 12.11], [-1.34, 2.18, 12.89], [-1.34, 0.53, 12.89], [-1.34, 4.37, 14.44], [-1.34, 2.72, 14.44], [-0.0, 2.18, 15.22], [-0.0, 0.53, 15.22], [-0.0, 4.37, 16.77], [-0.0, 2.72, 16.77], [-1.34, 2.18, 17.54], [-1.34, 0.53, 17.54], [-1.36, 0.0, 19.11], [-1.33, 2.72, 19.08], [-2.67, 2.19, 19.84], [-2.71, 0.54, 19.91], [-0.04, 4.36, 21.46], [-5.28, 2.71, 21.34], [-1.24, 2.27, 22.07], [-1.46, 0.69, 22.29], [-2.69, 4.23, 7.73], [-2.69, 2.74, 7.51], [-4.03, 2.2, 8.14], [-4.04, 0.54, 8.21], [-4.03, 4.35, 9.83], [-4.03, 2.72, 9.8], [-2.69, 2.19, 10.55], [-2.69, 0.54, 10.56], [-2.69, 4.37, 12.11], [-2.69, 2.72, 12.11], [-4.03, 2.18, 12.89], [-4.03, 0.53, 12.89], [-4.03, 4.37, 14.44], [-4.03, 2.72, 14.44], [-2.69, 2.18, 15.22], [-2.69, 0.53, 15.22], [-2.69, 4.37, 16.77], [-2.69, 2.72, 16.77], [-4.03, 2.18, 17.54], [-4.03, 0.53, 17.54], [-4.04, 4.36, 19.11], [-4.02, 2.72, 19.07], [-5.35, 2.18, 19.82], [-0.02, 0.53, 19.89], [-2.73, 4.36, 21.51], [-2.63, 2.75, 21.36], [-3.95, 2.07, 22.12], [-4.14, 0.42, 22.28], [-4.02, 0.71, 35.69], [-1.33, 0.2, 35.69], [-2.85, 3.84, 34.85], [-0.16, 1.43, 34.85], [-1.76, 2.4, 34.04], [-4.45, 2.87, 34.04], [-0.39, 0.73, 33.02], [-3.08, 0.17, 33.02], [-4.68, 3.71, 32.24], [-1.99, 1.56, 32.24], [-3.58, 2.38, 31.39], [-0.89, 2.89, 31.39], [-2.2, 0.69, 30.43], [-4.89, 0.21, 30.43], [-1.09, 3.73, 29.6], [-3.78, 1.54, 29.6], [-5.36, 2.38, 28.76], [-2.67, 2.89, 28.77], [-3.95, 0.73, 27.79], [-1.27, 0.18, 27.79], [-2.87, 3.73, 26.96], [-0.18, 1.54, 26.96], [-1.81, 2.32, 26.16], [-4.5, 2.95, 26.14], [-0.32, 0.72, 25.15], [-3.0, 0.18, 25.16], [-4.57, 3.76, 24.33], [-1.88, 1.52, 24.36], [-3.5, 2.37, 23.62], [-0.82, 2.89, 23.57]], "relaxed_positions_A": [[-0.0, 4.23, 7.73], [-0.0, 2.74, 7.51], [-1.35, 2.2, 8.14], [-1.35, 0.54, 8.21], [-1.34, 4.35, 9.83], [-1.35, 2.72, 9.8], [-0.0, 2.19, 10.55], [0.0, 0.54, 10.56], [0.0, 4.37, 12.11], [0.0, 2.72, 12.11], [-1.34, 2.18, 12.89], [-1.34, 0.53, 12.89], [-1.34, 4.37, 14.44], [-1.34, 2.72, 14.44], [0.0, 2.18, 15.22], [0.0, 0.53, 15.22], [0.0, 4.37, 16.77], [0.0, 2.72, 16.77], [-1.34, 2.18, 17.54], [-1.34, 0.53, 17.54], [-1.36, 0.0, 19.11], [-1.33, 2.72, 19.08], [-2.67, 2.19, 19.85], [-2.71, 0.54, 19.91], [-0.04, 4.36, 21.48], [-5.28, 2.71, 21.35], [-1.23, 2.27, 22.08], [-1.45, 0.68, 22.29], [-2.69, 4.23, 7.73], [-2.69, 2.74, 7.51], [-4.03, 2.2, 8.14], [-4.04, 0.54, 8.21], [-4.03, 4.35, 9.83], [-4.03, 2.72, 9.8], [-2.69, 2.19, 10.55], [-2.69, 0.54, 10.56], [-2.69, 4.37, 12.11], [-2.69, 2.72, 12.11], [-4.03, 2.18, 12.89], [-4.03, 0.53, 12.89], [-4.03, 4.37, 14.44], [-4.03, 2.72, 14.44], [-2.69, 2.18, 15.22], [-2.69, 0.53, 15.22], [-2.69, 4.37, 16.77], [-2.69, 2.72, 16.77], [-4.03, 2.18, 17.54], [-4.03, 0.53, 17.54], [-4.04, 4.37, 19.11], [-4.02, 2.72, 19.08], [-5.35, 2.18, 19.83], [-0.02, 0.53, 19.9], [-2.73, 4.36, 21.52], [-2.62, 2.74, 21.37], [-3.94, 2.07, 22.14], [-4.13, 0.42, 22.29], [-4.05, 0.71, 35.72], [-1.36, 0.2, 35.72], [-2.88, 3.84, 34.87], [-0.19, 1.43, 34.87], [-1.79, 2.4, 34.06], [-4.48, 2.87, 34.06], [-0.42, 0.73, 33.05], [-3.11, 0.17, 33.05], [-4.71, 3.71, 32.26], [-2.02, 1.56, 32.26], [-3.61, 2.38, 31.41], [-0.92, 2.89, 31.42], [-2.23, 0.69, 30.46], [-4.92, 0.21, 30.46], [-1.12, 3.73, 29.62], [-3.81, 1.54, 29.62], [-5.39, 2.38, 28.79], [-2.7, 2.89, 28.79], [-3.98, 0.72, 27.82], [-1.29, 0.18, 27.83], [-2.88, 3.73, 26.99], [-0.19, 1.54, 26.99], [-1.81, 2.33, 26.18], [-4.5, 2.94, 26.16], [-0.32, 0.73, 25.18], [-3.01, 0.17, 25.19], [-4.57, 3.76, 24.35], [-1.88, 1.52, 24.38], [-3.49, 2.37, 23.64], [-0.81, 2.88, 23.58]], "largest_force_eV_per_A": 0.023}, "run_times": ["structure search with the learned potential PET-MAD and D3 (86 atoms): 163 s on 16 vCPUs (Intel Xeon).", "r²SCAN+rVV10 potentials and edges of a bulk crystal in our DFT code (4 atoms): 3 s on 16 vCPUs (AMD EPYC).", "HSE06 band edges of a bulk crystal in our DFT code (4 atoms): 4 s on 16 vCPUs (AMD EPYC).", "r²SCAN+rVV10 relaxation of a slab in our DFT code, 3 runs (30 to 86 atoms): 27 to 92 s each on 16 vCPUs (AMD EPYC).", "r²SCAN+rVV10 single point of a slab in our DFT code, 3 runs (30 to 86 atoms): 20 to 81 s each on 16 vCPUs (AMD EPYC)."]}